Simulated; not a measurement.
{"series": "The midpoint of the slip by 1/2[1 -1 1] on (1 1 0) in bcc W(1−x)Si(x)", "what_changes": "the composition", "about": "These values are gathered from the members' own records, and the series may have further members that aren't given here. A pair of members is compared in the methods that have both. The methods disagree on it if two put it in opposite orders, each by more than any stated margin, and it's otherwise too close to tell if one is within that margin. Signs are counted likewise. A percentage is null where the mean size is within the margin. Agreement between methods doesn't show that they're right.", "quantities": [{"quantity": "the fault's energy, in mJ/m²", "methods_and_checks": ["r²SCAN relaxed a member in the DFT code, with plane waves and PAW, and any other functional is a single point on that structure, scaled to its own volume but for HSE06 and TASK. The energy of slip hasn't been checked against measurements."], "members": [{"member": "x = 0", "r2SCAN": 1951.0, "PBEsol": 1829.0, "RPBE": 1709.0}, {"member": "x = 0.083", "note": "Its 3 quasirandom cells span 3.1 mJ/m².", "r2SCAN": 1606.0, "PBEsol": 1522.0, "RPBE": 1402.0}], "agreement": {"margin": 3.0, "all methods": {"on_each_member's_sign": {"agree": 2, "disagree": 0}, "on_each_pair's_order": {"agree": 1, "disagree": 0}}, "PBEsol against r2SCAN": {"on_each_member's_sign": {"agree": 2, "disagree": 0}, "on_each_pair's_order": {"agree": 1, "disagree": 0}, "mean_difference": -103.0, "mean_absolute_difference_as_percent_of_the_mean_size": 5.8, "mean_absolute_difference_in_changes_between_members_as_percent_of_their_mean_size": 11.0}, "RPBE against r2SCAN": {"on_each_member's_sign": {"agree": 2, "disagree": 0}, "on_each_pair's_order": {"agree": 1, "disagree": 0}, "mean_difference": -223.0, "mean_absolute_difference_as_percent_of_the_mean_size": 12.5, "mean_absolute_difference_in_changes_between_members_as_percent_of_their_mean_size": 11.0}}}]}